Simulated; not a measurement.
{"formula": "RaHf(PO4)2", "space_group": "C2/m", "property": "orbital make-up of the electronic states", "method": {"name": "r²SCAN, with Löwdin's projections of the states", "program": "our DFT code", "known_error": "In our tests on 61 crystals, our DFT code and VASP agreed within 0.05 eV on a centre and 1 point on a share nine times in ten, but another choice of orbitals often changes a share by 10 to 60% of itself, and typically moves a centre by 0.1 eV, or by 0.3 for an early metal's d and 0.7 for a metal's p."}, "notes": ["Our DFT code projects the states on free atoms' orbitals, made orthogonal by Löwdin's method, and our own script averages over energy, so counts and shares are approximate.", "A shell's centre is the mean energy of the middle 80% of its filled states, over all its element's atoms, and its marks are the means around their 10% and 90% points. Its count includes its share of the bonds, so a formally empty shell has one too.", "What a shell has below the lowest energy that is counted, as in the 2s bands of N, O and F, is left out, so its count can be short.", "Energies are from the valence-band top, and states are counted down to −12 eV. A shell may have gaps between its marks, so its centre is a mean and needn't be a level. Weight in a distant band can pull a mark far out, and the centre too.", "The shares of the highest filled and the lowest empty state are means over any states that are degenerate with them. Those within 0.3 eV can differ, since a flatter band nearby can outweigh that state.", "The rest of the states lies in shells that aren't named, such as most elements' outer s, or in no orbital, as between the atoms. Most metals' empty p shells aren't projected on, so their neighbours' counts and shares take in part of that weight.", "The empty d shell of Ra is projected on for the shares, and not for the counts.", "The d shell of Ra is wide enough to take in part of the neighbours' states, so its weight in the filled states can be too high.", "These states are calculated without spin–orbit coupling, which would split Hf 5d.", "The remaining notes are on the crystal's structure and ground state.", "Nearly all the compounds of Ra from which the hull is built are copies of like elements' compounds, so a missing competing phase is likelier than usual.", "The gap in r²SCAN is typically 20 to 30% too narrow, by our tests."], "values": {"filled_shells": {"Hf 5d": {"electrons_per_atom": 1.7, "centre_eV": -4.0, "lower_mark_eV": -7.4, "upper_mark_eV": -1.2}, "P 3p": {"electrons_per_atom": 1.0, "centre_eV": -4.76, "lower_mark_eV": -6.3, "upper_mark_eV": -2.2}, "O 2p": {"electrons_per_atom": 5.1, "centre_eV": -2.49, "lower_mark_eV": -6.1, "upper_mark_eV": -0.3}}, "shares_within_0.3_eV_of_the_valence_band_top_percent": {"O 2p": 97, "Ra 6d": 1, "the rest": 2}, "shares_within_0.3_eV_of_the_conduction_band_bottom_percent": {"Hf 5d": 70, "O 2p": 7, "P 3p": 5, "Ra 6d": 3, "the rest": 15}, "shares_of_the_highest_filled_state_percent": {"O 2p": 99, "the rest": 1}, "shares_of_the_lowest_empty_state_percent": {"Hf 5d": 51, "P 3p": 6, "Ra 6d": 4, "O 2p": 2, "the rest": 37}}, "structure": {"cell": {"a": 8.68, "b": 5.319, "c": 8.057, "beta": 93.37}, "sites": [["Ra", "2a", 0, 0, 0], ["Hf", "2c", 0, 0, 0.5], ["P", "4i", 0.3611, 0, 0.7152], ["O", "4i", 0.2229, 0, 0.588], ["O", "4i", 0.317, 0, 0.8941], ["O", "8j", 0.0401, 0.2643, 0.3177]], "relaxed_in": "r²SCAN", "starting_structure": "a guess, made by putting other elements into another crystal's structure, with its cell estimated from like compounds, by learned potentials and a fit to DFT's volumes"}, "ground_state": {"method": "r²SCAN", "program": "our DFT code", "energy_above_hull_meV_per_atom": 0, "magnetic_order": "none"}, "run_times": {"this_property": ["Our DFT code, r²SCAN single point with density of states, 2 runs (12 atoms, 108 k-points, 1,008-point k-mesh for the density of states): 39 to 68 s each on 16 vCPUs (Intel Xeon).", "Of these, the runs added for the analysis of the shells (methods run: r²SCAN) used 10 vCPU-minutes.", "Of these, the runs added for the analysis of the band edges (methods run: r²SCAN) used 18 vCPU-minutes.", "A calculation may also rest on runs that weren't added for it."]}}